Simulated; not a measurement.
{"material": "P6₃/m Ti₃Se₄(10-10) on F-43m CdSe(110)", "family": "metals on semiconductors and insulators", "design": {"substrate": "CdSe F-43m", "film": "Ti3Se4", "fit": 1}, "method": "One abrupt interface between two stoichiometric slabs in vacuum, at 0 K, with the film strained to the substrate. Indices are on the axes of each space group's standard setting. Each crystal was relaxed beforehand in r²SCAN+rVV10 in VASP. The learned potential PET-MAD ranked its faces and endings, and with D3 chose the arrangement, and but for magnetic metals and some other magnets set the film's thinning and inner displacements and each slab's far face, which DFT holds as they are. r²SCAN+rVV10 in our DFT code (PAW, 480 eV, dipole correction) relaxed up to 6 Å on each side of the interface, and the same atoms of each slab alone, for up to three pairs of endings. The values are those of the pair with the highest work of separation less the cost of its two cuts, which is the potential's less what the bare slabs gain in DFT. Band edges are those of the unstrained bulk crystals in HSE06, plus any spin–orbit shift from r²SCAN in VASP, lined up by the atoms' potentials in each slab's middle, and followed to the interface along any field there.", "check_against_measurements": {"summary": "The barriers were compared with published measurements on 249 pairs, whatever face was measured and with a pair's two barriers related by its measured gap, and were 0.45 eV off for electrons and 0.53 for holes (root mean square), with the largest misses on wide gaps. Their differences between two substrates under one metal beat predicting none, though for electrons only narrowly without the gaps of over 5 eV, but those between two metals on one substrate didn't: they were 0.44 eV off against 0.38, though 70% of those measured at 0.2 eV or more had the right sign. The works were compared with those of 62 pairs, mostly from liquid drops on ceramics or glass and then raised by 28% (the median by which the solid metals' calculated surface energies exceed their liquids' measured surface tensions), and were 0.76 J/m² too high on average, most of all on nitrides, SiC and diamond, and their differences were worse than predicting none (1.04 against 0.54 J/m²). The dipole is unchecked. Where two metals' barriers were calculated to differ by 0.65 eV or more, the measured difference was typically a third of that, so a ranking of metals is the calculation's, and may not hold in real contacts. The 25 electron barriers that were calculated at 0.6 eV or less, with 1.5 eV or more for holes, were 0.5 eV too low on average. About a fifth of the library was added after this comparison: most of its magnets, ordered alloys and semimetals, every crystal of over 24 atoms, and those with Pr, Nd or a noble gas. Eleven electron barriers with those metals, seven of them Cr's, were then 0.77 eV off, or 0.43 without Cr on BN, which was 2.2 eV too low. Three more were stopped unfinished.", "properties": {"electron barrier": {"bar": "missed, with an error in a change of substrate of 0.63 eV, against a bar of 0.40 and 1.31 for predicting no change", "least_change_taken_as_resolved": "0.65 eV"}, "hole barrier": {"bar": "missed, with an error in a change of substrate of 0.80 eV, against a bar of 0.40 and 1.71 for predicting no change", "least_change_taken_as_resolved": "0.8 eV"}}, "failed": {"a barrier's change between two metals on one substrate": "an error of 0.44 eV, against a bar of 0.40 and 0.38 for predicting no change", "work of separation": "an error in a change of 1.04 J/m², against a bar of 0.45 and 0.54 for predicting no change"}}, "known_limit": "Against measurements of liquid metals on crystals with a gap, this method's works of separation did worse than predicting no change. They are those of ideal, clean faces, and can be many times the measured ones, above all on diamond, SiC and nitrides. Our DFT code often warns that a k-mesh, which is shifted off Γ, lacks the crystal's symmetry. For 107 bulk crystals with that warning, the HSE06 gaps were within 0.1 eV of VASP's. Its effect on the slabs is untested.", "warnings": ["Nothing tests how far the two crystals would react in time, or whether this interface could be grown. Other faces, endings or oxygen contents can give very different values."], "caution": "Some of these results are doubtful; see the notes after them.", "substrate": {"formula": "CdSe", "space_group": "F-43m", "lattice_lengths_A": [6.111, 6.111, 6.111], "face": "(110)", "cells_in_the_ending": 1, "outer_planes_before_relaxing": "CdSe, CdSe at 2.2 Å", "on_the_relaxed_bare_face": "each element's outermost atom lies at a depth of 0.0 Å for Se and 0.7 Å for Cd", "hse06_gap_eV": 1.39, "r2scan_rvv10_gap_without_spin_orbit_coupling_eV": 1.01, "spin_orbit_coupling_included": true, "bare_ionisation_energy_eV": 6.18, "bare_electron_affinity_eV": 4.79}, "film": {"formula": "Ti3Se4", "space_group": "P6_3/m", "lattice_lengths_A": [9.857, 9.857, 3.568], "face": "(10-10)", "cells_in_the_ending": 1, "outer_planes_before_relaxing": "Ti, Se at 0.7 Å, Se at 1.5 Å, Ti at 2.2 Å", "on_the_relaxed_bare_face": "each element's outermost atom lies at a depth of 0.0 Å for Ti and 0.3 Å for Se", "note": "The lattice lengths are the unstrained crystal's, and the bare levels the strained film's.", "bare_work_function_eV": 3.66}, "fit": "3 cells of Ti₃Se₄(10-10) on 4 of CdSe(110), with [0001] along [1-1-1], in 105.6 Å² and 172 atoms; the film is strained by +1.2% and −1.1% in the plane and −0.1% along its normal", "values": {"electron_barrier_eV": -0.21, "hole_barrier_eV": 1.6, "work_of_separation_J_per_m2": 0.82, "shortest_distance_across_A": 2.59, "interface_dipole_eV": -0.92}, "standard_errors": {"electron_barrier_eV": 0.21, "hole_barrier_eV": 0.21, "interface_dipole_eV": 0.21}, "definitions": {"electron_barrier_eV": "The substrate's conduction edge less the Fermi level.", "hole_barrier_eV": "The Fermi level less the substrate's valence edge.", "work_of_separation_J_per_m2": "The energy to part the interface into two relaxed slabs, with the film still strained.", "shortest_distance_across_A": "The shortest distance between an atom of the substrate and one of the film.", "interface_dipole_eV": "How far joining raises the film's levels against the substrate's, from where a common vacuum level puts them.", "standard_errors": "Rough allowances for tied endings, a field in a slab, charge in r²SCAN's bands or a semimetal's gap on the k-mesh. They aren't statistical, and leave out the method's own error."}, "search": ["the learned potential PET-MAD, with D3's dispersion, relaxed 48 placings of 3 pairs of endings, and has a work of separation of 0.89 J/m² for this one", "CdSe ends, before relaxing and in one cell of its face, in CdSe, CdSe at 2.2 Å", "Ti₃Se₄ ends, before relaxing and in one cell of its face, in Ti, Se at 0.7 Å, Se at 1.5 Å, Ti at 2.2 Å"], "other_endings": ["in the same DFT with Ti₃Se₄ ending in Se₂, TiSe at 0.4 Å, Ti₂ at 1.7 Å, TiSe₂ at 3.0 Å, which ranks 0.55 J/m² behind: electron barrier −0.02 eV, hole barrier 1.41 eV, dipole −0.08 eV and work of separation 0.27 J/m², with a bare work function of 4.68 eV for Ti₃Se₄ and Se–Cd nearest across (its joined cell's furthest atom, of Cd, moved 0.67 Å; less sure, for charge in r²SCAN's own bands and a negative barrier)", "in the same DFT with Ti₃Se₄ ending in Se, Ti at 1.5 Å, Se₂ at 3.1 Å, which ranks 0.66 J/m² behind: electron barrier 0.78 eV, hole barrier 0.61 eV, dipole −0.56 eV and work of separation 0.18 J/m², with a bare work function of 5.01 eV for Ti₃Se₄ and Se–Cd nearest across (its joined cell's furthest atom, of Se, moved 2.11 Å; less sure, for a rearranged joined cell)"], "bonding": "shortest distance across 2.59 Å (Ti–Se, the film's atom first); contacts within 1.17 times their covalent radii and 0.7 Å of both atoms' shortest: Ti–Se 3.8 per nm² at 2.59–2.87 Å, Se–Cd 1.9 per nm² at 2.75–2.97 Å, Ti–Cd 2.8 per nm² at 2.84–2.96 Å", "structure": {"cell_A": [[8.642, 6.111, 0.0], [-8.642, 6.111, 0.0], [0.0, 0.0, 53.76]], "symbols": "Cd Se Cd Se Cd Se Cd Se Cd Se Cd Se Cd Se Cd Se Cd Se Cd Se Cd Se Cd Se Cd Se Cd Se Cd Se Cd Se Cd Se Cd Se Cd Se Cd Se Cd Se Cd Se Cd Se Cd Se Cd Se Cd Se Cd Se Cd Se Cd Se Cd Se Cd Se Cd Se Cd Se Cd Se Cd Se Cd Se Cd Se Cd Se Cd Se Cd Se Cd Se Cd Se Cd Se Cd Se Se Se Se Ti Ti Ti Ti Se Se Se Ti Se Se Ti Se Se Se Ti Ti Ti Ti Se Se Se Ti Se Se Ti Se Se Se Ti Ti Ti Ti Se Se Se Ti Se Se Ti Se Se Se Ti Ti Ti Ti Se Se Se Ti Se Se Ti Se Se Se Ti Ti Ti Ti Se Se Se Ti Se Se Ti Se Se Se Ti Ti Ti Ti Se Se Se Ti Se Se Ti", "substrate_atoms": 88, "positions_from_the_learned_potential_A": [[-4.32, 6.59, 8.03], [-2.15, 7.8, 7.3], [-2.16, 9.18, 9.52], [4.32, 4.6, 9.69], [-4.32, 6.15, 11.85], [-2.16, 7.68, 11.76], [-2.16, 9.17, 13.95], [4.32, 4.58, 13.95], [-4.32, 6.11, 16.11], [-2.16, 7.64, 16.11], [-2.16, 9.17, 18.27], [4.32, 4.58, 18.27], [-4.32, 6.11, 20.43], [-2.16, 7.64, 20.43], [-2.16, 9.17, 22.59], [4.32, 4.58, 22.59], [-4.36, 6.17, 24.67], [-2.18, 7.67, 24.78], [-2.03, 8.99, 27.07], [4.46, 4.48, 26.84], [-4.31, 6.58, 28.53], [-2.13, 7.66, 29.3], [0.0, 0.48, 8.03], [2.17, 1.69, 7.3], [2.17, 3.07, 9.52], [0.0, 4.6, 9.69], [0.01, 0.04, 11.85], [2.16, 1.57, 11.76], [2.16, 3.06, 13.95], [-0.0, 4.58, 13.95], [0.0, 0.0, 16.11], [-6.48, 7.64, 16.11], [2.16, 3.06, 18.27], [-0.0, 4.58, 18.27], [-0.0, 0.0, 20.43], [2.16, 1.53, 20.43], [2.16, 3.06, 22.59], [0.0, 4.58, 22.59], [0.03, 12.11, 24.82], [2.12, 1.53, 24.74], [2.18, 3.07, 26.89], [0.04, 4.59, 26.64], [-0.14, 0.7, 28.84], [2.2, 1.74, 29.11], [0.0, 6.59, 8.03], [2.17, 7.8, 7.3], [2.17, 9.18, 9.52], [0.0, 10.71, 9.69], [0.01, 6.15, 11.85], [2.16, 7.68, 11.76], [2.16, 9.17, 13.95], [0.0, 10.69, 13.95], [0.0, 6.11, 16.11], [2.16, 7.64, 16.11], [2.16, 9.17, 18.27], [0.0, 10.69, 18.27], [-0.0, 6.11, 20.43], [2.16, 7.64, 20.43], [2.16, 9.17, 22.59], [0.0, 10.69, 22.59], [0.01, 6.25, 24.6], [2.17, 7.73, 24.85], [2.07, 9.19, 27.07], [-0.06, 10.8, 27.18], [-0.54, 5.54, 29.01], [2.45, 7.36, 29.15], [4.33, 6.59, 8.03], [-2.15, 1.69, 7.3], [-2.16, 3.07, 9.52], [-4.32, 4.6, 9.69], [4.33, 6.15, 11.85], [-2.16, 1.57, 11.76], [-2.16, 3.06, 13.95], [-4.32, 4.58, 13.95], [4.32, 6.11, 16.11], [6.48, 7.64, 16.11], [-2.16, 3.06, 18.27], [-4.32, 4.58, 18.27], [4.32, 6.11, 20.43], [-2.16, 1.53, 20.43], [-2.16, 3.06, 22.59], [-4.32, 4.58, 22.59], [4.28, 6.13, 24.73], [6.5, 7.56, 24.72], [-2.21, 3.26, 26.57], [-4.43, 4.62, 26.84], [4.7, 5.81, 28.98], [-2.39, 2.24, 29.09], [-2.95, 5.85, 46.46], [-2.59, 2.3, 46.41], [-0.54, 11.62, 46.06], [-0.14, 1.89, 45.69], [-4.9, 5.55, 44.92], [-1.82, 4.26, 44.83], [7.76, 5.99, 43.54], [-0.52, 2.41, 43.33], [-6.98, 5.44, 43.38], [-3.79, 3.99, 43.22], [-5.05, 5.76, 41.67], [7.93, 5.75, 40.97], [-3.04, 5.98, 40.13], [-7.35, 5.96, 39.43], [-0.0, 1.67, 38.0], [-5.47, 6.36, 37.69], [-3.31, 3.3, 37.55], [-2.92, 5.8, 37.5], [6.72, 7.45, 36.4], [-7.59, 6.3, 36.18], [-3.72, 3.87, 35.1], [-3.32, 6.38, 35.02], [-1.18, 3.32, 34.89], [7.74, 5.98, 34.59], [-2.2, 1.65, 33.12], [-3.62, 3.72, 32.4], [-0.06, 1.74, 31.76], [-1.5, 3.61, 31.11], [2.82, 9.92, 46.46], [3.17, 6.37, 46.41], [-3.42, 9.58, 46.06], [5.62, 5.96, 45.69], [0.86, 9.63, 44.92], [3.94, 8.34, 44.83], [4.88, 3.95, 43.54], [5.24, 6.49, 43.33], [-1.22, 9.51, 43.38], [1.97, 8.06, 43.22], [0.72, 9.84, 41.67], [5.05, 3.71, 40.97], [2.72, 10.05, 40.13], [-1.59, 10.04, 39.43], [5.76, 5.74, 38.0], [0.29, 10.43, 37.69], [2.45, 7.37, 37.55], [2.84, 9.87, 37.5], [3.83, 5.42, 36.4], [-1.84, 10.37, 36.18], [2.05, 7.96, 35.12], [2.44, 10.46, 35.03], [4.6, 7.41, 34.9], [4.86, 3.96, 34.58], [3.59, 5.83, 33.13], [2.17, 7.91, 32.53], [5.59, 5.86, 31.58], [4.23, 7.91, 31.02], [-0.07, 7.88, 46.46], [0.29, 4.33, 46.41], [-6.3, 7.54, 46.06], [2.74, 3.92, 45.69], [-2.02, 7.59, 44.92], [1.06, 6.3, 44.83], [2.0, 1.91, 43.54], [2.36, 4.45, 43.33], [-4.1, 7.48, 43.38], [-0.91, 6.03, 43.22], [-2.17, 7.8, 41.67], [2.17, 1.67, 40.97], [-0.16, 8.02, 40.13], [-4.47, 8.0, 39.43], [2.88, 3.71, 38.0], [-2.59, 8.4, 37.69], [-0.43, 5.33, 37.55], [-0.04, 7.83, 37.5], [0.95, 3.38, 36.39], [-4.7, 8.35, 36.18], [-0.84, 5.9, 35.1], [-0.45, 8.4, 35.02], [1.71, 5.37, 34.9], [2.02, 1.9, 34.59], [0.74, 3.67, 33.18], [-0.7, 5.67, 32.44], [2.66, 4.04, 31.56], [1.39, 6.04, 31.12]], "relaxed_positions_A": [[-4.32, 6.59, 8.03], [-2.15, 7.8, 7.3], [-2.16, 9.18, 9.52], [4.32, 4.6, 9.69], [-4.32, 6.15, 11.85], [-2.16, 7.68, 11.76], [-2.16, 9.17, 13.95], [4.32, 4.58, 13.95], [-4.32, 6.11, 16.11], [-2.16, 7.64, 16.11], [-2.16, 9.17, 18.27], [4.32, 4.58, 18.27], [-4.32, 6.11, 20.43], [-2.16, 7.64, 20.43], [-2.16, 9.17, 22.59], [4.32, 4.58, 22.59], [-4.37, 6.17, 24.69], [-2.18, 7.67, 24.76], [-2.02, 9.02, 27.04], [4.45, 4.48, 26.84], [-4.26, 6.58, 28.53], [-2.06, 7.66, 29.24], [0.0, 0.48, 8.03], [2.17, 1.69, 7.3], [2.17, 3.07, 9.52], [0.0, 4.6, 9.69], [0.01, 0.04, 11.85], [2.16, 1.57, 11.76], [2.16, 3.06, 13.95], [0.0, 4.58, 13.95], [0.0, 0.0, 16.11], [-6.48, 7.64, 16.11], [2.16, 3.06, 18.27], [0.0, 4.58, 18.27], [0.0, 0.0, 20.43], [2.16, 1.53, 20.43], [2.16, 3.06, 22.59], [0.0, 4.58, 22.59], [0.04, 12.11, 24.85], [2.12, 1.53, 24.74], [2.18, 3.05, 26.93], [0.03, 4.54, 26.59], [-0.16, 0.64, 28.99], [2.21, 1.68, 29.12], [0.0, 6.59, 8.03], [2.17, 7.8, 7.3], [2.17, 9.18, 9.52], [0.0, 10.71, 9.69], [0.01, 6.15, 11.85], [2.16, 7.68, 11.76], [2.16, 9.17, 13.95], [0.0, 10.69, 13.95], [0.0, 6.11, 16.11], [2.16, 7.64, 16.11], [2.16, 9.17, 18.27], [0.0, 10.69, 18.27], [0.0, 6.11, 20.43], [2.16, 7.64, 20.43], [2.16, 9.17, 22.59], [0.0, 10.69, 22.59], [0.02, 6.26, 24.61], [2.18, 7.74, 24.85], [2.07, 9.16, 27.13], [-0.03, 10.8, 27.19], [-0.46, 5.5, 28.97], [2.43, 7.31, 29.14], [4.33, 6.59, 8.03], [-2.15, 1.69, 7.3], [-2.16, 3.07, 9.52], [-4.32, 4.6, 9.69], [4.33, 6.15, 11.85], [-2.16, 1.57, 11.76], [-2.16, 3.06, 13.95], [-4.32, 4.58, 13.95], [4.32, 6.11, 16.11], [6.48, 7.64, 16.11], [-2.16, 3.06, 18.27], [-4.32, 4.58, 18.27], [4.32, 6.11, 20.43], [-2.16, 1.53, 20.43], [-2.16, 3.06, 22.59], [-4.32, 4.58, 22.59], [4.27, 6.12, 24.76], [6.49, 7.54, 24.69], [-2.23, 3.21, 26.59], [-4.44, 4.61, 26.83], [4.74, 5.84, 28.99], [-2.37, 2.24, 29.08], [-2.96, 5.85, 46.53], [-2.61, 2.3, 46.48], [-0.56, 11.62, 46.13], [-0.16, 1.89, 45.76], [-4.91, 5.56, 44.99], [-1.84, 4.26, 44.89], [7.74, 5.99, 43.61], [-0.53, 2.42, 43.39], [-6.99, 5.44, 43.44], [-3.81, 3.99, 43.29], [-5.06, 5.77, 41.73], [7.91, 5.75, 41.04], [-3.06, 5.98, 40.19], [-7.36, 5.97, 39.5], [-0.01, 1.67, 38.06], [-5.48, 6.36, 37.76], [-3.33, 3.3, 37.62], [-2.94, 5.8, 37.56], [6.7, 7.46, 36.47], [-7.59, 6.29, 36.25], [-3.7, 3.84, 35.14], [-3.31, 6.35, 35.08], [-1.18, 3.29, 34.93], [7.74, 5.96, 34.66], [-2.24, 1.64, 33.17], [-3.59, 3.71, 32.4], [-0.11, 1.76, 31.75], [-1.47, 3.69, 31.08], [2.8, 9.92, 46.53], [3.15, 6.37, 46.48], [-3.44, 9.58, 46.13], [5.61, 5.96, 45.76], [0.85, 9.63, 44.99], [3.92, 8.34, 44.89], [4.86, 3.95, 43.61], [5.23, 6.49, 43.39], [-1.23, 9.52, 43.44], [1.96, 8.07, 43.29], [0.7, 9.84, 41.73], [5.03, 3.71, 41.04], [2.7, 10.06, 40.19], [-1.6, 10.04, 39.5], [5.75, 5.75, 38.06], [0.28, 10.44, 37.76], [2.43, 7.37, 37.62], [2.83, 9.87, 37.56], [3.82, 5.43, 36.47], [-1.83, 10.35, 36.25], [2.06, 7.92, 35.17], [2.45, 10.43, 35.09], [4.6, 7.4, 34.95], [4.87, 3.95, 34.65], [3.64, 5.82, 33.18], [2.18, 7.86, 32.56], [5.62, 5.83, 31.6], [4.23, 7.89, 31.04], [-0.08, 7.89, 46.53], [0.27, 4.34, 46.48], [-6.32, 7.55, 46.13], [2.73, 3.93, 45.76], [-2.03, 7.59, 44.99], [1.04, 6.3, 44.89], [1.98, 1.92, 43.61], [2.35, 4.45, 43.39], [-4.11, 7.48, 43.44], [-0.92, 6.03, 43.29], [-2.18, 7.8, 41.73], [2.15, 1.68, 41.04], [-0.18, 8.02, 40.19], [-4.48, 8.0, 39.5], [2.87, 3.71, 38.06], [-2.6, 8.4, 37.76], [-0.45, 5.34, 37.62], [-0.06, 7.84, 37.56], [0.93, 3.38, 36.46], [-4.7, 8.33, 36.26], [-0.82, 5.86, 35.15], [-0.43, 8.37, 35.08], [1.72, 5.34, 34.93], [2.01, 1.89, 34.65], [0.73, 3.67, 33.19], [-0.72, 5.68, 32.48], [2.65, 4.08, 31.57], [1.32, 6.05, 31.11]], "largest_force_eV_per_A": 0.039}, "notes_on_the_results": {"warnings": ["The Fermi level has reached r²SCAN's own conduction band, whose carriers hold it back, so the barriers are less sure. The edges are read just behind the relaxed atoms.", "A negative barrier's size isn't reliable, since the edges were corrected after the charge had settled, and the k-mesh misses the band's extremum. It means that there is little or no barrier, and that the other is about the gap."]}, "run_times": ["structure search with the learned potential PET-MAD and D3 (172 atoms): 280 s on 16 vCPUs (Intel Xeon).", "r²SCAN+rVV10 potentials and edges of a bulk crystal in our DFT code (2 atoms): 6 s on 16 vCPUs (Intel Xeon).", "HSE06 band edges of a bulk crystal in our DFT code (2 atoms): 11 s on 16 vCPUs (Intel Xeon).", "r²SCAN+rVV10 relaxation of a slab in our DFT code, 7 runs (84 to 172 atoms): 80 to 1,549 s each on 16 vCPUs (AMD EPYC, Intel Xeon).", "r²SCAN+rVV10 single point of a slab in our DFT code, 3 runs (172 atoms): 473 to 596 s each on 60 vCPUs (Intel Xeon).", "r²SCAN+rVV10 single point of a slab in our DFT code, 4 runs (84 to 88 atoms): 129 to 292 s each on 16 vCPUs (Intel Xeon)."]}